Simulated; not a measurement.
{"series": "Local modes of v_O–H_i in Hf₀.₅Zr₀.₅O₂ in hafnia's polar orthorhombic form, with Hf and Zr in alternate (001) planes, by charge", "what_changes": "the charge", "about": "These values are gathered from the members' own records, and the series may have further members that aren't given here. A pair of members is compared in the methods that have both. The methods disagree on it if two put it in opposite orders, each by more than any stated margin, and it's otherwise too close to tell if one is within that margin. Signs are counted likewise. A percentage is null where the mean size is within the margin. Agreement between methods doesn't show that they're right.", "quantities": [{"quantity": "the harmonic wavenumber of the highest local vibrational mode of the defect's light atoms and their neighbours, in cm⁻¹", "methods_and_checks": ["Plane-wave PAW DFT in VASP, by finite displacements, in cells of 64 to 224 sites. Each method relaxes the defect itself, on one fixed lattice. A mode counts as local only outside the host's phonon bands, so a defect with none may still vibrate faster than one whose mode lies in a gap between them. Another method's value is for the mode that is highest in r²SCAN, though it may not be that method's own highest. It's r²SCAN's value times their ratio, which may be from a smaller cell or fewer k-points. A small v is a vacancy. For modes of H, r²SCAN passed a check against 43 measured lines, mostly stretches, in Si, Ge, III–V and II–VI compounds and oxides. Taking the anharmonic fundamental where one is given, it was 3.3% off on average and 12% at worst, and its changes between defects in one host were 15% off, with the right sign in all 61 that were over 3%. Ten of those stretches have only a harmonic value, which was 5% too high on average. With the same anharmonic shifts, HSE06 was about 4% off (mostly too high), PBEsol 6% (mostly too low) and RPBE 3%."], "members": [{"member": "-3", "note": "In r²SCAN it lies 104% above the host's phonon bands. The light atom with the largest share is H (99%), which is nearest to Zr at 1.97 Å and Hf at 2.03 Å.", "r²SCAN": 1602.0, "HSE06": 1608.0, "PBEsol": 1557.0, "RPBE": 1607.0}, {"member": "-2", "note": "In r²SCAN it lies 102% above the host's phonon bands. The light atom with the largest share is H (99%), which is nearest to Zr at 1.99 Å and Hf at 2.01 Å.", "r²SCAN": 1586.0, "HSE06": 1573.0, "PBEsol": 1506.0, "RPBE": 1583.0}, {"member": "-1", "note": "In r²SCAN it lies 104% above the host's phonon bands. The light atom with the largest share is H (99%), which is nearest to Hf at 1.98 Å and Zr at 2.08 Å.", "r²SCAN": 1597.0, "HSE06": 1588.0, "PBEsol": 1549.0, "RPBE": 1608.0}, {"member": "+1", "note": "In r²SCAN it lies 65% above the host's phonon bands. The light atom with the largest share is H (98%), which is nearest to Hf at 2.10 Å and Hf at 2.26 Å. The H is substitutional. Its form may be metastable in r²SCAN.", "r²SCAN": 1294.0, "HSE06": 1292.0, "PBEsol": 1251.0, "RPBE": 1305.0}], "agreement": {"margin": 10.0, "all methods": {"on_each_member's_sign": {"agree": 4, "disagree": 0}, "on_each_pair's_order": {"agree": 5, "disagree": 0, "too_close_to_tell": 1}}, "HSE06 against r²SCAN": {"on_each_member's_sign": {"agree": 4, "disagree": 0}, "on_each_pair's_order": {"agree": 5, "disagree": 0, "too_close_to_tell": 1}, "mean_difference": -4.5, "mean_absolute_difference_as_percent_of_the_mean_size": 0.5, "mean_absolute_difference_in_changes_between_members_as_percent_of_their_mean_size": 6.8}, "PBEsol against r²SCAN": {"on_each_member's_sign": {"agree": 4, "disagree": 0}, "on_each_pair's_order": {"agree": 5, "disagree": 0, "too_close_to_tell": 1}, "mean_difference": -54.0, "mean_absolute_difference_as_percent_of_the_mean_size": 3.6, "mean_absolute_difference_in_changes_between_members_as_percent_of_their_mean_size": 12.2}, "RPBE against r²SCAN": {"on_each_member's_sign": {"agree": 4, "disagree": 0}, "on_each_pair's_order": {"agree": 5, "disagree": 0, "too_close_to_tell": 1}, "mean_difference": 6.0, "mean_absolute_difference_as_percent_of_the_mean_size": 0.5, "mean_absolute_difference_in_changes_between_members_as_percent_of_their_mean_size": 5.1}}}]}